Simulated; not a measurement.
{"series": "Ideal strengths of ThH2-type Pt2Si", "what_changes": "the load", "about": "These values are gathered from the members' own records, and the series may have further members that aren't given here. A pair of members is compared in the methods that have both. The methods disagree on it if two put it in opposite orders, each by more than any stated margin, and it's otherwise too close to tell if one is within that margin. Signs are counted likewise. A percentage is null where the mean size is within the margin. Agreement between methods doesn't show that they're right.", "quantities": [{"quantity": "the peak stress, in GPa", "methods_and_checks": [{"for": ["tension along [0 0 1]", "tension along [1 0 0]", "tension along [1 1 0]"], "about": "The ideal strength is the first peak of the true stress against the engineering strain, along a path that keeps the cell's periodicity and the symmetry that the load leaves. It is an upper bound for a crystal with no defects, and real ones usually fail far below it. Each functional followed its own path in VASP 6.6.1 (a patched build). On the cases calculated so far, the main method missed its check against published measurements, most of them taken from abstracts or at second hand: the limit in tension should be at least the strength of the best whiskers, nanowires and sheets, and was 2.4 times that at the median of 31 axes. But it was over 10% below in 5, mostly fcc metals along [1 1 0], whose measurements are themselves doubtful. Over all, the order was right in 84% of the pairs whose measurements differ by over 30%."}, {"for": ["shear on (0 1 0) along [1 0 0]", "shear on (0 1 1) along [1 0 0]", "shear on (0 1 1) along [1 1 -1]"], "about": "The ideal strength is the first peak of the true stress against the engineering strain, along a path that keeps the cell's periodicity and the symmetry that the load leaves. It is an upper bound for a crystal with no defects, and real ones usually fail far below it. Each functional followed its own path in VASP 6.6.1 (a patched build). On the cases calculated so far, the main method missed its check against published measurements, most of them taken from abstracts or at second hand: a crystal's lowest limit in shear differed from the stress at an indenter's first pop-in by 38% (1.9 GPa) at the median of 22 crystals, and was the higher in 12, and the order was right in 83% of the pairs whose measurements differ by over 30%."}], "members": [{"member": "tension along [0 0 1]", "note": "In r²SCAN the path becomes unstable at about 17.0% strain and 23.5 GPa, which is 67% of its highest stress, by a soft phonon at q = (0, 0, 1). Beyond that the crystal would leave this path. It may fail there, or turn into a less symmetric form that carries more, which wasn't followed.", "r2SCAN": 35.3, "PBEsol": 34.4, "RPBE": 30.1}, {"member": "tension along [1 0 0]", "r2SCAN": 14.2, "PBEsol": 13.4, "RPBE": 13.3}, {"member": "tension along [1 1 0]", "r2SCAN": 6.1, "PBEsol": 5.89, "RPBE": 5.15}, {"member": "shear on (0 1 0) along [1 0 0]", "r2SCAN": 6.64, "PBEsol": 6.49, "RPBE": 5.64}, {"member": "shear on (0 1 1) along [1 0 0]", "r2SCAN": 8.91, "PBEsol": 8.53, "RPBE": 7.28}, {"member": "shear on (0 1 1) along [1 1 -1]", "r2SCAN": 3.54, "PBEsol": 3.35, "RPBE": 3.08}], "agreement": {"margin": 0.2, "all methods": {"on_each_member's_sign": {"agree": 6, "disagree": 0}, "on_each_pair's_order": {"agree": 15, "disagree": 0}}, "PBEsol against r2SCAN": {"on_each_member's_sign": {"agree": 6, "disagree": 0}, "on_each_pair's_order": {"agree": 15, "disagree": 0}, "mean_difference": -0.438, "mean_absolute_difference_as_percent_of_the_mean_size": 3.5, "mean_absolute_difference_in_changes_between_members_as_percent_of_their_mean_size": 3.1}, "RPBE against r2SCAN": {"on_each_member's_sign": {"agree": 6, "disagree": 0}, "on_each_pair's_order": {"agree": 15, "disagree": 0}, "mean_difference": -1.69, "mean_absolute_difference_as_percent_of_the_mean_size": 13.6, "mean_absolute_difference_in_changes_between_members_as_percent_of_their_mean_size": 14.0}}}, {"quantity": "the strain at the peak, in per cent", "methods_and_checks": [{"for": ["tension along [0 0 1]", "tension along [1 0 0]", "tension along [1 1 0]"], "about": "The ideal strength is the first peak of the true stress against the engineering strain, along a path that keeps the cell's periodicity and the symmetry that the load leaves. It is an upper bound for a crystal with no defects, and real ones usually fail far below it. Each functional followed its own path in VASP 6.6.1 (a patched build). On the cases calculated so far, the main method missed its check against published measurements, most of them taken from abstracts or at second hand: the limit in tension should be at least the strength of the best whiskers, nanowires and sheets, and was 2.4 times that at the median of 31 axes. But it was over 10% below in 5, mostly fcc metals along [1 1 0], whose measurements are themselves doubtful. Over all, the order was right in 84% of the pairs whose measurements differ by over 30%."}, {"for": ["shear on (0 1 0) along [1 0 0]", "shear on (0 1 1) along [1 0 0]", "shear on (0 1 1) along [1 1 -1]"], "about": "The ideal strength is the first peak of the true stress against the engineering strain, along a path that keeps the cell's periodicity and the symmetry that the load leaves. It is an upper bound for a crystal with no defects, and real ones usually fail far below it. Each functional followed its own path in VASP 6.6.1 (a patched build). On the cases calculated so far, the main method missed its check against published measurements, most of them taken from abstracts or at second hand: a crystal's lowest limit in shear differed from the stress at an indenter's first pop-in by 38% (1.9 GPa) at the median of 22 crystals, and was the higher in 12, and the order was right in 83% of the pairs whose measurements differ by over 30%."}], "members": [{"member": "tension along [0 0 1]", "note": "In r²SCAN the path becomes unstable at about 17.0% strain and 23.5 GPa, which is 67% of its highest stress, by a soft phonon at q = (0, 0, 1). Beyond that the crystal would leave this path. It may fail there, or turn into a less symmetric form that carries more, which wasn't followed.", "r2SCAN": 40.0, "PBEsol": 42.5, "RPBE": 37.5}, {"member": "tension along [1 0 0]", "r2SCAN": 9.7, "PBEsol": 8.8, "RPBE": 11.2}, {"member": "tension along [1 1 0]", "r2SCAN": 2.1, "PBEsol": 2.1, "RPBE": 2.1}, {"member": "shear on (0 1 0) along [1 0 0]", "r2SCAN": 3.9, "PBEsol": 3.9, "RPBE": 3.9}, {"member": "shear on (0 1 1) along [1 0 0]", "r2SCAN": 8.3, "PBEsol": 7.9, "RPBE": 7.9}, {"member": "shear on (0 1 1) along [1 1 -1]", "r2SCAN": 5.2, "PBEsol": 5.2, "RPBE": 5.2}], "agreement": {"margin": 2.0, "all methods": {"on_each_member's_sign": {"agree": 6, "disagree": 0}, "on_each_pair's_order": {"agree": 12, "disagree": 0, "too_close_to_tell": 3}}, "PBEsol against r2SCAN": {"on_each_member's_sign": {"agree": 6, "disagree": 0}, "on_each_pair's_order": {"agree": 12, "disagree": 0, "too_close_to_tell": 3}, "mean_difference": 0.2, "mean_absolute_difference_as_percent_of_the_mean_size": 5.5, "mean_absolute_difference_in_changes_between_members_as_percent_of_their_mean_size": 8.7}, "RPBE against r2SCAN": {"on_each_member's_sign": {"agree": 6, "disagree": 0}, "on_each_pair's_order": {"agree": 12, "disagree": 0, "too_close_to_tell": 3}, "mean_difference": -0.233, "mean_absolute_difference_as_percent_of_the_mean_size": 6.4, "mean_absolute_difference_in_changes_between_members_as_percent_of_their_mean_size": 10.1}}}]}